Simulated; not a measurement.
{"series": "Ni at the Σ9 (114)[1-10] symmetric tilt boundary of bcc metals", "what_changes": "the host", "about": "These values are gathered from the members' own records, and the series may have further members that aren't given here. A pair of members is compared in the methods that have both. The methods disagree on it if two put it in opposite orders, each by more than any stated margin, and it's otherwise too close to tell if one is within that margin. Signs are counted likewise. A percentage is null where the mean size is within the margin. Agreement between methods doesn't show that they're right.", "quantities": [{"quantity": "segregation energy, in eV: the guest's lowest form at the boundary less its lowest in the bulk, so negative where it's bound", "methods_and_checks": ["r²SCAN relaxations, from a learned potential's search, with the other methods as single points on those structures, scaled to their own lattices. They're at 0 K, with one guest in a small periodic cell. In our tests on 14 cases in metals, twice the area moved the lowest segregation energy by 0.04 eV on average (6% of the mean size, and at most 0.20 eV), and the change in the work of separation by 0.05 eV on average (5% of the mean size, and at most 0.39 eV). Harder searches on other potentials found a form over 0.05 eV lower, in the bulk or at the boundary, in none of 40 random cases, and on the faces in 1 of 40. This sort missed its lab check, of segregation energies in metals. Differences between guests' enthalpies in one metal were off by 0.43 eV, or 139% of their measured size. The median of three of our higher-energy boundaries stood for a polycrystal. Ours is the lowest site's energy at 0 K, while a measurement is made hot, and averages over many sites."], "members": [{"member": "Mo", "r²SCAN": -1.51, "PBEsol": -1.45, "RPBE": -1.28}, {"member": "W", "r²SCAN": -1.69, "PBEsol": -1.62, "RPBE": -1.44}], "agreement": {"margin": 0.05, "all methods": {"on_each_member's_sign": {"agree": 2, "disagree": 0}, "on_each_pair's_order": {"agree": 1, "disagree": 0}}, "PBEsol against r²SCAN": {"on_each_member's_sign": {"agree": 2, "disagree": 0}, "on_each_pair's_order": {"agree": 1, "disagree": 0}, "mean_difference": 0.065, "mean_absolute_difference_as_percent_of_the_mean_size": 4.1, "mean_absolute_difference_in_changes_between_members_as_percent_of_their_mean_size": 5.6}, "RPBE against r²SCAN": {"on_each_member's_sign": {"agree": 2, "disagree": 0}, "on_each_pair's_order": {"agree": 1, "disagree": 0}, "mean_difference": 0.24, "mean_absolute_difference_as_percent_of_the_mean_size": 15.0, "mean_absolute_difference_in_changes_between_members_as_percent_of_their_mean_size": 11.1}}}, {"quantity": "change in the ideal work of separation, in eV for each guest, when the boundary is parted into two free faces, with the guest in its lowest form on or just under either face", "methods_and_checks": ["r²SCAN relaxations, from a learned potential's search, with the other methods as single points on those structures, scaled to their own lattices. They're at 0 K, with one guest in a small periodic cell. In our tests on 14 cases in metals, twice the area moved the lowest segregation energy by 0.04 eV on average (6% of the mean size, and at most 0.20 eV), and the change in the work of separation by 0.05 eV on average (5% of the mean size, and at most 0.39 eV). Harder searches on other potentials found a form over 0.05 eV lower, in the bulk or at the boundary, in none of 40 random cases, and on the faces in 1 of 40. This sort passed its lab check, of the sign of a guest's effect on cohesion in metals. Most of those measurements are loose, and the size of the change is unchecked."], "members": [{"member": "Mo", "r²SCAN": -0.01, "PBEsol": -0.03, "RPBE": -0.15}, {"member": "W", "r²SCAN": -0.48, "PBEsol": -0.45, "RPBE": -0.58}], "agreement": {"margin": 0.05, "all methods": {"on_each_member's_sign": {"agree": 1, "disagree": 0, "too_close_to_tell": 1}, "on_each_pair's_order": {"agree": 1, "disagree": 0}}, "PBEsol against r²SCAN": {"on_each_member's_sign": {"agree": 1, "disagree": 0, "too_close_to_tell": 1}, "on_each_pair's_order": {"agree": 1, "disagree": 0}, "mean_difference": 0.005, "mean_absolute_difference_as_percent_of_the_mean_size": 10.2, "mean_absolute_difference_in_changes_between_members_as_percent_of_their_mean_size": 10.6}, "RPBE against r²SCAN": {"on_each_member's_sign": {"agree": 1, "disagree": 0, "too_close_to_tell": 1}, "on_each_pair's_order": {"agree": 1, "disagree": 0}, "mean_difference": -0.12, "mean_absolute_difference_as_percent_of_the_mean_size": 49.0, "mean_absolute_difference_in_changes_between_members_as_percent_of_their_mean_size": 8.5}}}]}